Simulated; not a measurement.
{"reaction": "WOCl4 + HBr → W(OH)BrCl4", "what": "Addition in the gas: the H–Br bond of HBr adds across W=O, with Br going to W.", "about": "One reaction of two uncharged molecules in the gas. The first is a precursor for atomic layer or chemical vapour deposition, a fragment of one or the product of its earlier exchanges, and the other a co-reactant, etchant, by-product or radical that it may meet. Such reactions run where doses overlap, and are only analogues of those on a surface. The reaction was listed by rule, so the same pair may react faster in another way, and its molecules may never have been made. Each is taken as a monomer, though some, such as BH3 and many of Al's, dimerise. Formulas show which atoms are joined, and no multiple bonds.", "method": {"program": "PySCF 2.15.1, in Gaussian basis sets with density fitting. Elements beyond Kr have scalar-relativistic core potentials, and lighter ones no relativity.", "search": "The learned potential OrbMol-v2 searched each molecule's shapes, conformers and spins. It sought the path from random guesses with the bonds half made, and by drawing the free molecules together, and followed each saddle down on both sides. Isomers of one complex are taken to interconvert freely.", "structures": "The lowest few forms of each molecule and the lowest path's saddles were relaxed in ωB97X-D3(BJ), in def2-TZVP with def2-SVP on C and H. So were that path's intermediates, and the reactants' complex and the deepest one where the potential binds them by over 34 kJ/mol, in one whole spin. That functional also gave the harmonic vibrations (by finite differences), the dipoles, the Mayer bond orders and the Hirshfeld charges, whose free atoms are spherical, spin-restricted Hartree–Fock ones.", "energies": "Single points on those structures in def2-TZVPD, with no counterpoise correction. ωB97M-V is the main method, and each molecule has the spin that is lowest in it. Open shells are unrestricted, and so is a singlet saddle, pair's complex or molecule with a partly filled d shell, where ωB97X-D3(BJ) finds that lower. Those states were tested for stability only in that functional, from which the others start. The d⁰ molecules of Cr, Ru and Os were tested too, unless a doubt says otherwise, but are taken as open shells only where all four functionals prefer that by 8 kJ/mol or more, since exact exchange favours it. Other singlet molecules are restricted and untested. r²SCAN has no exact exchange, and usually puts barriers too low. Spin–orbit coupling is left out, but for the levels of free O, OH and halogen atoms, which are from separate first-order PBE0 runs in our DFT code.", "CCSD(T)": "On restricted Hartree–Fock orbitals with a frozen core, in def2-TZVPP, plus MP2's change on going to def2-QZVPP. It isn't extrapolated to a complete basis. Transition metals' outer s and p shells, and the d shells of Ga to Br and In to I, are correlated in these valence bases with no counterpoise correction, which overbinds their saddles and complexes (by up to 26 kJ/mol, or 39%, in a few tests in MP2).", "thermal_terms": "Ideal gases at 1 bar, of rigid rotors with unscaled harmonic vibrations, each in one conformer. The entropy of modes under about 100 cm⁻¹ is damped by Grimme's formula. All the methods share these terms.", "rates": "Transition-state theory from the free reactants over each saddle, with Eckart's tunnelling. That is in series with their meeting, as hard spheres 5 Å across, and with the products' parting, by detailed balance with such a meeting (or for a single product, with its falling apart at kT/h). They're forward rates, in the limit of high pressure, with any complex in a steady state. An error of 10 kJ/mol changes one eightfold at 300 °C. The shared entropies' error can be tenfold too, and isn't in the spread."}, "known_errors": ["Against measurements on small molecules, ωB97M-V missed three of our five marks. Its reaction enthalpies are off by 7 kJ/mol on average (8%) in 27 cases with no transition metal, which passed, and by 20 (24%) in 14 with one, which missed. Its 16 rates of abstraction are off threefold on average, which passed. Its 12 other rates are off twentyfold, and their changes between like cases by 106%, which missed. The worst are its only two of transition metals: Ti(NMe2)4 with NH3 is ten million times too slow, for no known reason, and Fe(CO)4 with H2, which changes spin, 20,000 times too fast. Its 20 activation energies are off by 7 kJ/mol (42%), which missed. In that order CCSD(T), which lacks that Ti case, is off by 6%, 16%, elevenfold, eightfold and 21%. Four more cases have no calculated rate. Nearly all the rates are of silanes and germanes, and none is of Mo, W, Ru, Rh or Ir, nor of an exchange between centres, a silylation, an addition to an oxo or a transfer of O.", "In 47 random cases with a rate, most of them small, a separate search from other random starts gave one over ten times higher in 1 (2%), by 300,000 times, and over ten times lower in 2.", "DFT refines only the potential's lowest saddle for a stage, unless that fails. "], "molecules": {"WOCl4": {"spin": "singlet", "charges_e": ["W +0.69"], "dipole_D": 0.46, "symmetry_number": 4}, "HBr": {"spin": "singlet", "reacting_bonds": ["H–Br 1.42 Å, order 0.99"], "dipole_D": 0.95, "symmetry_number": 1}, "W(OH)BrCl4": {"spin": "singlet", "reacting_bonds": ["W–Br 2.49 Å, order 1.00", "H–O 0.97 Å, order 0.91"], "charges_e": ["W +0.61"], "dipole_D": 2.03, "symmetry_number": 1}}, "the_parted_bond_in_the_product": "H–Br 2.76 Å, order 0.00", "reaction_enthalpy_at_298_K_kJ_mol": {"ωB97M-V": 42.4, "PW6B95-D3(BJ)": 24.3, "PBE0-D3(BJ)": 22.7, "r²SCAN-D4": 19.0, "CCSD(T)": 48.5, "range": "29.5 kJ/mol, 94% of their mean size", "signs": "agree"}, "of_which_zero_point_kJ_mol": 12.1, "reaction_entropy_at_298_K_J_mol_K": -134.1, "ωB97M-V_reaction_free_energy_at_1_bar_kJ_mol": {"100 °C": 92.8, "200 °C": 106.6, "300 °C": 120.2, "400 °C": 133.8}, "paths": [{"whole_spin": "singlet", "tries": 192, "path": "The lowest found. A lower one may exist.", "stages": [{"saddle_between": "the reactants' complex and the product, by descents in DFT", "imaginary_mode_cm-1": "1351i", "enthalpy_over_the_free_reactants_at_298_K_kJ_mol": {"ωB97M-V": 95.0, "PW6B95-D3(BJ)": 80.8, "PBE0-D3(BJ)": 73.6, "r²SCAN-D4": 67.0, "CCSD(T)": 90.0, "range": "28.0 kJ/mol, 34% of their mean size", "signs": "agree"}, "of_which_zero_point_kJ_mol": -1.1, "entropy_at_298_K_J_mol_K": -144.0, "parting": ["H–Br 1.65 Å, order 0.57"], "forming": ["W–Br 2.76 Å, order 0.55", "H–O 1.28 Å, order 0.35"], "charge_on_the_first_reactants_atoms_e": -0.05, "structure_Å": "W 0.00 0.00 0.00; Cl 1.99 1.10 0.24; Cl 0.96 -2.00 0.18; Cl 0.21 0.47 -2.25; Cl -2.02 -0.90 -0.55; O -0.52 0.40 1.63; Br -1.23 2.47 0.02; H -1.03 1.54 1.36"}]}], "rates": {"°C": [100, 200, 300, 400], "log10_rate_constant_cm3_per_molecule_and_s": {"ωB97M-V": [-26.7, -24.0, -22.1, -20.8], "PW6B95-D3(BJ)": [-24.7, -22.4, -20.8, -19.7], "PBE0-D3(BJ)": [-23.7, -21.6, -20.2, -19.1], "r²SCAN-D4": [-22.8, -20.9, -19.5, -18.6], "CCSD(T)": [-26.0, -23.4, -21.6, -20.4], "range": [3.9, 3.1, 2.6, 2.2]}, "ωB97M-V_log10_chance_per_collision": [-17.1, -14.4, -12.6, -11.3], "ωB97M-V_limited_at_300_°C_by": "a saddle", "ωB97M-V_tunnelling_factor_at_the_highest_saddle": [3.9, 2.2, 1.7, 1.5]}, "doubts": ["A single product has to lose its energy in collisions, so at a reactor's low pressure the rate can be far lower, or the product may fall apart in another way."], "run_times": ["search over shapes, conformers and spins, with the learned potential OrbMol-v2, 3 runs (2 to 8 atoms): 14 to 26 s each on 4 vCPUs (AMD EPYC).", "ωB97X-D3(BJ) relaxations and vibrations, and single points in four functionals, in PySCF, 2 runs (6 to 8 atoms): 356 to 1,301 s each on 8 vCPUs (AMD EPYC).", "ωB97X-D3(BJ) relaxations and vibrations, and single points in four functionals, in PySCF (2 atoms): 10 s on 4 vCPUs (AMD EPYC).", "search for a reaction's path, with the learned potential OrbMol-v2, 2 runs (8 atoms): 141 to 232 s each on 16 vCPUs (AMD EPYC).", "ωB97X-D3(BJ) saddle search and vibrations, and single points in four functionals, in PySCF (8 atoms): 1,370 s on 8 vCPUs (AMD EPYC).", "CCSD(T) in a triple-zeta basis, and MP2 in that and a quadruple-zeta one, in PySCF, 2 runs (8 atoms): 2,794 to 4,305 s each on 16 vCPUs (AMD EPYC).", "CCSD(T) in a triple-zeta basis, and MP2 in that and a quadruple-zeta one, in PySCF (6 atoms): 892 s on 8 vCPUs (AMD EPYC).", "CCSD(T) in a triple-zeta basis, and MP2 in that and a quadruple-zeta one, in PySCF (2 atoms): 6 s on 4 vCPUs (AMD EPYC)."]}